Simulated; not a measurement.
{"formula": "Cu2AuAl", "space_group": "Pmmn", "property": "plasma frequency and Fermi velocity", "method": {"name": "r²SCAN", "program": "Our DFT code and BoltzTraP2 26.3.1", "known_error": "In our tests on 28 metals, its plasma frequencies missed the measured ones by 13% in the median and were mostly too high, most of all in the magnets Fe and FeSn, at 1.7 and 2.6 times the measured."}, "notes": ["BoltzTraP2 interpolated the bands from 784 irreducible k-points. The sums over the Fermi surface are at 300 K, without spin–orbit coupling. The plasma frequency is Drude's, unscreened. All electrons are taken to have one mean free path λ, which isn't calculated. Correlations that make electrons heavier are left out."], "values": {"plasma_frequency_eV": 7.36, "rms_fermi_velocity_1e5_m_per_s": 10.0, "resistivity_times_mean_free_path_1e-16_ohm_m2": 9.64, "lowest_plasma_frequency_eV": 6.61, "highest_plasma_frequency_eV": 8.49, "resistivity_times_mean_free_path_along_best_axis_1e-16_ohm_m2": 7.61, "resistivity_times_mean_free_path_along_worst_axis_1e-16_ohm_m2": 11.2}, "structure": {"origin_choice": 2, "cell": {"a": 4.317, "b": 5.314, "c": 4.742}, "sites": [["Cu", "4e", 0.25, 0.0026, 0.1477], ["Au", "2a", 0.25, 0.25, 0.6468], ["Al", "2b", 0.25, 0.75, 0.6759]], "relaxed_in": "r²SCAN", "starting_structure": "a guess, made by putting other elements into another crystal's structure, and relaxing or resizing it with learned potentials"}, "ground_state": {"method": "r²SCAN", "program": "our DFT code", "energy_above_hull_meV_per_atom": 0, "magnetic_order": "none"}, "notes_on_the_results": {"notes": ["The plasma frequency is 8.49 eV along a, 6.85 along b and 6.61 along c, with a root mean square of 7.36. On their own k-mesh, these sums have 0.28 states per eV and atom at the Fermi level.", "The resistivity times λ is 7.61 × 10⁻¹⁶ Ω m² along a, 11.1 along c and 11.2 along b, with a harmonic mean of 9.64.", "The remaining notes are on the crystal's structure and ground state.", "An estimate puts this formula's other structure higher. It rests on a stored DFT result in VASP's r²SCAN, shifted by a fit to the scale of our DFT code's r²SCAN. Only the shift depends on a structure that a learned potential relaxed."]}, "run_times": {"this_property": ["Our DFT code, r²SCAN single point with band energies (8 atoms, 420 k-points, bands at 128 k-points): 18 s on 4 vCPUs (AMD EPYC).", "Our DFT code, r²SCAN single point with band energies, 4 runs (8 atoms, 420 k-points): from 9 s (bands at 305 k-points) to 16 s (bands at 320 k-points) on 16 vCPUs (AMD EPYC), summing to 53 s.", "BoltzTraP2, band interpolation and Boltzmann transport, 3 runs (8 atoms): from 11 s (4 bands, 128 irreducible k-points) to 15 s (5 bands, 784 irreducible k-points) on 4 vCPUs (AMD EPYC), summing to 40 s.", "Together these used 18 vCPU-minutes."]}}